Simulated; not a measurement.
{"reaction": "Al(CH3CH(CH3)O)(CH3)2 + SiCl2 → Al(CH3CH(CH3)O)(SiCl2CH3)(CH3)", "what": "Insertion in the gas: SiCl2 inserts into the Al–CH3 bond.", "abbreviations": {"CH3CH(CH3)O": "isopropoxide"}, "about": "One reaction of two uncharged molecules in the gas. The first is a precursor for atomic layer or chemical vapour deposition, a fragment of one or the product of its earlier exchanges, and the other a co-reactant, etchant, by-product or radical that it may meet. Such reactions run where doses overlap, and are only analogues of those on a surface. The reaction was listed by rule, so the same pair may react faster in another way, and its molecules may never have been made. Each is taken as a monomer, though some, such as BH3 and many of Al's, dimerise. Formulas show which atoms are joined, and no multiple bonds.", "method": {"program": "PySCF 2.15.1, in Gaussian basis sets with density fitting. Elements beyond Kr have scalar-relativistic core potentials, and lighter ones no relativity.", "search": "The learned potential OrbMol-v2 searched each molecule's shapes, conformers and spins. It sought the path from random guesses with the bonds half made, and by drawing the free molecules together, and followed each saddle down on both sides. Isomers of one complex are taken to interconvert freely.", "structures": "The lowest few forms of each molecule and the lowest path's saddles were relaxed in ωB97X-D3(BJ), in def2-TZVP with def2-SVP on C and H. So were that path's intermediates, and the reactants' complex and the deepest one where the potential binds them by over 34 kJ/mol, in one whole spin. That functional also gave the harmonic vibrations (by finite differences), the dipoles, the Mayer bond orders and the Hirshfeld charges, whose free atoms are spherical, spin-restricted Hartree–Fock ones.", "energies": "Single points on those structures in def2-TZVPD, with no counterpoise correction. ωB97M-V is the main method, and each molecule has the spin that is lowest in it. Open shells are unrestricted, and so is a singlet saddle, pair's complex or molecule with a partly filled d shell, where ωB97X-D3(BJ) finds that lower. Those states were tested for stability only in that functional, from which the others start. The d⁰ molecules of Cr, Ru and Os were tested too, unless a doubt says otherwise, but are taken as open shells only where all four functionals prefer that by 8 kJ/mol or more, since exact exchange favours it. Other singlet molecules are restricted and untested. r²SCAN has no exact exchange, and usually puts barriers too low. Spin–orbit coupling is left out, but for the levels of free O, OH and halogen atoms, which are from separate first-order PBE0 runs in our DFT code.", "thermal_terms": "Ideal gases at 1 bar, of rigid rotors with unscaled harmonic vibrations, each in one conformer. The entropy of modes under about 100 cm⁻¹ is damped by Grimme's formula. All the methods share these terms.", "rates": "Transition-state theory from the free reactants over each saddle, with Eckart's tunnelling. That is in series with their meeting, as hard spheres 5 Å across, and with the products' parting, by detailed balance with such a meeting (or for a single product, with its falling apart at kT/h). They're forward rates, in the limit of high pressure, with any complex in a steady state. An error of 10 kJ/mol changes one eightfold at 300 °C. The shared entropies' error can be tenfold too, and isn't in the spread."}, "known_errors": ["Against measurements on small molecules, ωB97M-V missed three of our five marks. Its reaction enthalpies are off by 7 kJ/mol on average (8%) in 27 cases with no transition metal, which passed, and by 20 (24%) in 14 with one, which missed. Its 16 rates of abstraction are off threefold on average, which passed. Its 12 other rates are off twentyfold, and their changes between like cases by 106%, which missed. The worst are its only two of transition metals: Ti(NMe2)4 with NH3 is ten million times too slow, for no known reason, and Fe(CO)4 with H2, which changes spin, 20,000 times too fast. Its 20 activation energies are off by 7 kJ/mol (42%), which missed. In that order CCSD(T), which lacks that Ti case, is off by 6%, 16%, elevenfold, eightfold and 21%. Four more cases have no calculated rate. Nearly all the rates are of silanes and germanes, and none is of Mo, W, Ru, Rh or Ir, nor of an exchange between centres, a silylation, an addition to an oxo or a transfer of O.", "In 47 random cases with a rate, most of them small, a separate search from other random starts gave one over ten times higher in 1 (2%), by 300,000 times, and over ten times lower in 2.", "DFT refines only the potential's lowest saddle for a stage, unless that fails. "], "molecules": {"Al(CH3CH(CH3)O)(CH3)2": {"spin": "singlet", "reacting_bonds": ["Al–C 1.95 Å, order 1.08"], "charges_e": ["Al +0.61"], "dipole_D": 0.99, "symmetry_number": 1}, "SiCl2": {"spin": "singlet", "dipole_D": 0.89, "symmetry_number": 2}, "Al(CH3CH(CH3)O)(SiCl2CH3)(CH3)": {"spin": "singlet", "reacting_bonds": ["Al–Si 2.44 Å, order 0.82", "Si–C 1.86 Å, order 1.16"], "charges_e": ["Al +0.52", "Si +0.21"], "dipole_D": 2.17, "symmetry_number": 1}}, "the_parted_bond_in_the_product": "Al–C 3.76 Å, order 0.00", "reaction_enthalpy_at_298_K_kJ_mol": {"ωB97M-V": -142.8, "PW6B95-D3(BJ)": -155.1, "PBE0-D3(BJ)": -172.0, "r²SCAN-D4": -167.7, "range": "29.2 kJ/mol, 18% of their mean size", "signs": "agree"}, "of_which_zero_point_kJ_mol": 9.8, "reaction_entropy_at_298_K_J_mol_K": -189.0, "ωB97M-V_reaction_free_energy_at_1_bar_kJ_mol": {"100 °C": -71.6, "200 °C": -51.8, "300 °C": -32.1, "400 °C": -12.4}, "paths": [{"whole_spin": "singlet", "tries": 304, "path": "The lowest that one search found. A lower one may exist.", "another_search": "Those tries were in two searches, of which the other gave a path that DFT didn't confirm whole.", "stages": [{"no_barrier": "On the potential the free reactants can fall together into the product with no barrier. ωB97X-D3(BJ) single points at 24 places on that approach, from +4 to -190 kJ/mol over those molecules in their lowest spins, show none over 4 kJ/mol, though one between two of them wouldn't show, and that functional and basis tend to bind more than ωB97M-V does."}], "lowest_complexes_found": [{"what": "the reactants' complex", "enthalpy_over_the_free_reactants_at_298_K_kJ_mol": {"ωB97M-V": -62.8, "PW6B95-D3(BJ)": -70.0, "PBE0-D3(BJ)": -73.9, "r²SCAN-D4": -70.4, "range": "11.1 kJ/mol, 16% of their mean size", "signs": "agree"}, "entropy_at_298_K_J_mol_K": -196.2, "parting": ["Al–C 2.32 Å, order 0.34"], "forming": ["Al–Si 3.00 Å, order 0.09", "Si–C 1.99 Å, order 0.90"], "other_bonds_between_the_two": ["Al–Cl 2.19 Å, order 0.81"], "charge_on_the_first_reactants_atoms_e": 0.12}]}], "rates": {"no_saddle": "The methods enter only by the reaction's free energy, so their agreement says nothing of the rate's error.", "°C": [100, 200, 300, 400], "log10_rate_constant_cm3_per_molecule_and_s": {"hard spheres": [-9.5, -9.5, -9.4, -9.4]}, "ωB97M-V_log10_chance_per_collision": [0.0, 0.0, 0.0, 0.0], "ωB97M-V_limited_at_300_°C_by": "the reactants' meeting, so this is only a ceiling, and the need to line up can make the real rate far lower"}, "doubts": ["A single product has to lose its energy in collisions, so at a reactor's low pressure the rate can be far lower, or the product may fall apart in another way."], "run_times": ["search over shapes, conformers and spins, with the learned potential OrbMol-v2, 3 runs (3 to 23 atoms): 10 to 77 s each on 4 vCPUs (AMD EPYC).", "ωB97X-D3(BJ) relaxations and vibrations, and single points in four functionals, in PySCF (20 atoms): 726 s on 8 vCPUs (AMD EPYC).", "ωB97X-D3(BJ) relaxations and vibrations, and single points in four functionals, in PySCF (3 atoms): 74 s on 4 vCPUs (AMD EPYC).", "ωB97X-D3(BJ) relaxations and vibrations, and single points in four functionals, in PySCF (23 atoms): 1,577 s on 16 vCPUs (AMD EPYC).", "search for a reaction's path, with the learned potential OrbMol-v2, 2 runs (23 atoms): 962 to 2,055 s each on 16 vCPUs (AMD EPYC).", "ωB97X-D3(BJ) saddle search and vibrations, and single points in four functionals, in PySCF (23 atoms): 4,056 s on 16 vCPUs (Intel Xeon).", "ωB97X-D3(BJ) single points along a path, in PySCF (23 atoms): 533 s on 16 vCPUs (AMD EPYC).", "ωB97X-D3(BJ) relaxation of a complex, its vibrations, and single points in four functionals, in PySCF (23 atoms): 1,399 s on 16 vCPUs (AMD EPYC)."]}